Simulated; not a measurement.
{"material": "Pmc2₁ ScAlN₂(110) [wurtzite (10-10)] on I-42d AgInSe₂(110)", "family": "junctions of semiconductors and insulators", "design": {"substrate": "AgInSe2", "film": "ScAlN2", "fit": 1}, "method": "One abrupt interface between two stoichiometric slabs in vacuum, at 0 K, with the film strained to the substrate. Indices are on the axes of each space group's standard setting. Each crystal was relaxed beforehand in r²SCAN+rVV10 in VASP. The learned potential PET-MAD ranked its faces and endings, and with D3 chose the arrangement, and but for magnetic metals and some other magnets set the film's thinning and inner displacements and each slab's far face, which DFT holds as they are. r²SCAN+rVV10 in our DFT code (PAW, 480 eV, dipole correction) relaxed up to 6 Å on each side of the interface, and the same atoms of each slab alone, for up to three pairs of endings. The values are those of the pair with the highest work of separation less the cost of its two cuts, which is the potential's less what the bare slabs gain in DFT. Band edges are those of the unstrained bulk crystals in HSE06, plus any spin–orbit shift from r²SCAN in VASP, lined up by the atoms' potentials in each slab's middle, and followed to the interface along any field there.", "check_against_measurements": {"summary": "The valence offsets were compared with published measurements on 103 pairs, whatever face was measured, and the conduction offsets on 40, many of them derived from measured gaps. They were 0.91 and 0.93 eV off (root mean square). Half of the valence offsets were within 0.38 eV, but 19 missed by over 1 eV, and the worst by 3.9 eV. Sorted afterwards, those with a face that is said to be made neutral by a partly filled plane, or with a warning of a field, did no better than predicting no change, and those with a gap of over 6 eV were about 1.2 eV off. The work and the dipole are unchecked. About a fifth of the library was added after this comparison: most of its magnets, ordered alloys and semimetals, every crystal of over 24 atoms, and those with Pr, Nd or a noble gas.", "properties": {"valence offset": {"bar": "missed, with a mean error in a change of 0.92 eV, against a bar of 0.35 and 1.76 for predicting no change", "least_change_taken_as_resolved": "0.95 eV"}, "conduction offset": {"bar": "missed, with a mean error in a change of 0.70 eV, against a bar of 0.35 and 1.42 for predicting no change", "least_change_taken_as_resolved": "0.95 eV"}}}, "known_limit": "Our DFT code often warns that a k-mesh, which is shifted off Γ, lacks the crystal's symmetry. For 107 bulk crystals with that warning, the HSE06 gaps were within 0.1 eV of VASP's. Its effect on the slabs is untested.", "warnings": ["ScAlN₂ is a small ordered cell, which stands for a crystal whose mixed atoms are usually disordered. Its gap and band edges may differ from a random one's by a few tenths of an eV.", "Nothing tests how far the two crystals would react in time, or whether this interface could be grown. Other faces, endings or oxygen contents can give very different values."], "substrate": {"formula": "AgInSe2", "space_group": "I-42d", "lattice_lengths_A": [6.128, 6.128, 11.779], "face": "(110)", "cells_in_the_ending": 1, "outer_planes_before_relaxing": "AgInSe₂, AgInSe₂ at 2.2 Å", "on_the_relaxed_bare_face": "each element's outermost atom lies at a depth of 0.0 Å for Se, 1.1 Å for In and 1.2 Å for Ag", "hse06_gap_eV": 0.88, "r2scan_rvv10_gap_without_spin_orbit_coupling_eV": 0.36, "spin_orbit_coupling_included": true, "bare_ionisation_energy_eV": 5.91, "bare_electron_affinity_eV": 5.03}, "film": {"formula": "ScAlN2", "space_group": "Pmc2_1", "lattice_lengths_A": [3.322, 5.916, 4.934], "face": "(110)", "cells_in_the_ending": 1, "outer_planes_before_relaxing": "ScAlN₂, ScAlN₂ at 1.0 Å, ScAlN₂ at 3.0 Å", "on_the_relaxed_bare_face": "each element's outermost atom lies at a depth of 0.0 Å for Sc, 0.1 Å for N and 0.4 Å for Al", "note": "The lattice lengths are the unstrained crystal's, and the bare levels the strained film's.", "hse06_gap_eV": 4.21, "r2scan_rvv10_gap_without_spin_orbit_coupling_eV": 3.37, "spin_orbit_coupling_included": false, "bare_ionisation_energy_eV": 5.22, "bare_electron_affinity_eV": 1.01}, "fit": "3 cells of ScAlN₂(110) on 2 of AgInSe₂(110), with [1-11] along [1-10], in 102.1 Å² and 256 atoms; the film is strained by +3.7% and −1.9% in the plane and −1.4% along its normal", "values": {"valence_offset_eV": -0.8, "conduction_offset_eV": 2.52, "work_of_separation_J_per_m2": 1.22, "shortest_distance_across_A": 2.11, "interface_dipole_eV": -1.5, "alignment": "straddling (type I), with the lower conduction edge in AgInSe₂ and the higher valence edge in AgInSe₂"}, "standard_errors": {}, "definitions": {"valence_offset_eV": "The film's valence edge less the substrate's.", "conduction_offset_eV": "The film's conduction edge less the substrate's.", "work_of_separation_J_per_m2": "The energy to part the interface into two relaxed slabs, with the film still strained.", "shortest_distance_across_A": "The shortest distance between an atom of the substrate and one of the film.", "interface_dipole_eV": "How far joining raises the film's levels against the substrate's, from where a common vacuum level puts them."}, "search": ["the learned potential PET-MAD, with D3's dispersion, relaxed 32 placings, and has a work of separation of 1.24 J/m² for this one", "AgInSe₂ ends, before relaxing and in one cell of its face, in AgInSe₂, AgInSe₂ at 2.2 Å", "ScAlN₂ ends, before relaxing and in one cell of its face, in ScAlN₂, ScAlN₂ at 1.0 Å, ScAlN₂ at 3.0 Å", "ScAlN₂'s indices are on its ordered cell's axes, and its (110) is the (10-10) face of its parent wurtzite"], "other_endings": [], "bonding": "shortest distance across 2.11 Å (N–In, the film's atom first); contacts within 1.17 times their covalent radii and 0.7 Å of both atoms' shortest: N–In 2.0 per nm² at 2.11–2.12 Å, N–Ag 1.0 per nm² at 2.17 Å, Al–Se 2.0 per nm² at 2.44–2.53 Å, Sc–Se 2.0 per nm² at 2.78–2.79 Å, Sc–Ag 1.0 per nm² at 2.98 Å", "structure": {"cell_A": [[5.136, 6.981, 0.0], [-9.488, 6.981, 0.0], [0.0, 0.0, 56.0]], "symbols": "Se Ag In Se Se Ag In Se Se Ag In Se Se Ag In Se Se Ag In Se Se Ag In Se Se Ag In Se Se Ag In Se Se Ag In Se Se Ag In Se Se Ag In Se Se Ag In Se Se Ag In Se Se Ag In Se Se Ag In Se Se Ag In Se Se Ag In Se Se Ag In Se Se Ag In Se Se Ag In Se Se Ag In Se Se Ag In Se N Sc Al N N Al Sc N N Sc Al N N Al Sc N N Sc Al N N Al Sc N N Sc Al N N Al Sc N N Sc Al N N Al Sc N N Sc Al N N Al Sc N N Sc Al N N Al Sc N N Sc Al N N Al Sc N N Sc Al N N Al Sc N N Sc Al N N Al Sc N N Sc Al N N Al Sc N N Sc Al N N Al Sc N N Sc Al N N Al Sc N N Sc Al N N Al Sc N N Sc Al N N Al Sc N N Sc Al N N Al Sc N N Sc Al N N Al Sc N N Sc Al N N Al Sc N N Sc Al N N Al Sc N N Sc Al N N Al Sc N N Sc Al N N Al Sc N", "substrate_atoms": 88, "positions_from_the_learned_potential_A": [[2.7, 6.18, 6.88], [2.33, 3.94, 8.05], [-2.65, 7.22, 8.01], [0.02, 2.69, 7.43], [-0.86, 6.19, 9.55], [-5.49, 6.79, 9.26], [-3.28, 10.59, 9.56], [-5.66, 9.51, 9.64], [0.09, 2.65, 11.68], [-2.19, 6.99, 11.71], [-6.93, 10.44, 11.7], [2.64, 6.07, 11.7], [-5.75, 9.58, 13.85], [-3.26, 10.47, 13.87], [-5.83, 6.98, 13.87], [-0.98, 6.13, 13.89], [2.68, 6.13, 16.01], [2.57, 3.49, 16.04], [-2.18, 6.98, 16.04], [0.08, 2.6, 16.06], [-1.0, 6.09, 18.18], [-5.83, 6.98, 18.2], [-3.26, 10.47, 18.2], [-5.72, 9.62, 18.23], [0.11, 2.64, 20.35], [-2.18, 6.98, 20.37], [2.57, 3.49, 20.37], [2.65, 6.09, 20.39], [-5.75, 9.58, 22.51], [-3.26, 10.47, 22.54], [-5.83, 6.98, 22.54], [-0.98, 6.13, 22.56], [2.64, 6.29, 24.77], [2.64, 3.7, 24.7], [-2.17, 7.08, 24.66], [0.23, 2.55, 24.59], [-0.86, 6.21, 26.75], [-6.14, 6.73, 26.36], [-3.19, 10.42, 26.77], [-5.56, 9.39, 26.59], [0.28, 2.66, 28.7], [4.13, 7.43, 29.05], [-6.49, 9.78, 28.95], [2.62, 5.38, 28.88], [-4.61, 6.18, 6.88], [-4.99, 3.94, 8.05], [4.67, 7.22, 8.01], [-2.16, 9.67, 7.43], [-8.17, 6.19, 9.55], [1.83, 6.79, 9.26], [-1.11, 3.61, 9.56], [1.66, 9.51, 9.64], [-2.08, 9.63, 11.68], [5.12, 6.99, 11.71], [0.38, 10.44, 11.7], [-4.67, 6.07, 11.7], [1.56, 9.58, 13.85], [-1.09, 3.49, 13.87], [1.48, 6.98, 13.87], [-8.29, 6.13, 13.89], [-4.63, 6.13, 16.01], [0.39, 10.47, 16.04], [5.14, 6.98, 16.04], [-2.09, 9.58, 16.06], [-3.18, 13.07, 18.18], [1.48, 6.98, 18.2], [-1.09, 3.49, 18.2], [-3.54, 2.64, 18.23], [-2.06, 9.62, 20.35], [-0.0, 0.0, 20.37], [0.39, 10.47, 20.37], [-4.66, 6.09, 20.39], [1.56, 9.58, 22.51], [-1.09, 3.49, 22.54], [1.48, 6.98, 22.54], [-8.29, 6.13, 22.56], [-4.51, 5.95, 24.53], [0.63, 10.22, 24.93], [-4.33, 13.9, 24.74], [-1.94, 9.66, 24.62], [-3.39, 13.01, 27.02], [1.65, 7.18, 27.15], [-0.92, 3.63, 26.61], [-3.34, 2.81, 27.22], [-1.61, 9.32, 28.52], [-2.1, 6.19, 29.0], [-4.84, 4.13, 28.99], [-4.92, 6.67, 28.76], [-5.05, 12.17, 48.94], [-4.51, 10.24, 49.12], [1.55, 2.22, 48.72], [0.93, 3.85, 49.08], [-2.65, 10.34, 48.25], [-2.16, 8.49, 48.21], [2.49, 4.9, 48.24], [-6.17, 9.32, 48.14], [-3.46, 12.85, 46.24], [-2.9, 10.74, 46.22], [-6.29, 9.69, 46.22], [2.53, 4.45, 46.22], [-7.62, 8.63, 45.41], [-7.14, 6.78, 45.33], [-5.39, 12.46, 45.35], [-4.61, 9.87, 45.31], [1.03, 4.14, 43.43], [-7.86, 9.01, 43.41], [-4.7, 10.24, 43.41], [-5.34, 12.0, 43.36], [-6.01, 9.2, 42.55], [-5.54, 7.36, 42.48], [-3.78, 13.04, 42.49], [-3.01, 10.44, 42.46], [2.61, 4.7, 40.57], [-6.28, 9.56, 40.56], [-3.12, 10.8, 40.55], [-3.77, 12.56, 40.5], [-4.43, 9.76, 39.69], [-3.96, 7.92, 39.63], [0.7, 4.29, 39.63], [-8.02, 8.67, 39.6], [-5.3, 12.24, 37.71], [-4.7, 10.12, 37.7], [1.36, 2.05, 37.7], [0.71, 3.81, 37.64], [-2.85, 10.32, 36.84], [-2.38, 8.47, 36.77], [2.28, 4.85, 36.77], [-6.44, 9.22, 36.75], [-3.66, 12.81, 34.84], [-3.1, 10.69, 34.82], [-6.54, 9.59, 34.85], [2.3, 4.38, 34.8], [-7.78, 8.54, 33.9], [-7.32, 6.7, 33.88], [3.89, 5.44, 34.0], [-4.88, 9.78, 33.9], [0.82, 4.17, 31.99], [1.44, 1.96, 31.92], [-5.0, 10.24, 32.04], [-5.64, 12.02, 31.98], [-6.14, 9.1, 30.93], [-5.69, 7.27, 31.11], [-3.9, 12.82, 31.13], [-3.26, 10.49, 31.39], [-2.15, 2.86, 48.94], [3.53, 7.92, 49.12], [0.1, 6.88, 48.72], [-0.52, 8.5, 49.08], [0.25, 1.03, 48.25], [-3.61, 13.15, 48.21], [1.03, 9.56, 48.24], [1.86, 6.99, 48.14], [-0.56, 3.54, 46.24], [-0.0, 1.43, 46.22], [1.75, 7.36, 46.22], [1.08, 9.11, 46.22], [0.42, 6.3, 45.41], [0.89, 4.45, 45.33], [-2.49, 3.15, 45.35], [3.42, 7.54, 45.31], [-0.42, 8.79, 43.43], [0.18, 6.68, 43.41], [3.34, 7.91, 43.41], [-2.44, 2.7, 43.36], [2.03, 6.88, 42.55], [2.49, 5.03, 42.48], [-0.88, 3.74, 42.49], [-0.11, 1.13, 42.46], [1.16, 9.35, 40.57], [1.76, 7.24, 40.56], [-0.22, 1.49, 40.55], [-0.86, 3.25, 40.5], [3.61, 7.44, 39.69], [4.07, 5.59, 39.63], [-0.75, 8.95, 39.63], [0.02, 6.34, 39.6], [-2.4, 2.93, 37.71], [3.33, 7.8, 37.7], [-0.09, 6.7, 37.7], [-0.74, 8.47, 37.64], [0.05, 1.01, 36.84], [-3.84, 13.13, 36.77], [0.83, 9.51, 36.77], [1.6, 6.9, 36.75], [-0.75, 3.49, 34.88], [-0.14, 1.37, 34.84], [1.49, 7.27, 34.86], [0.86, 9.04, 34.77], [0.16, 6.25, 34.0], [0.66, 4.42, 33.93], [-2.63, 3.12, 34.01], [3.22, 7.45, 34.05], [-0.8, 8.7, 32.08], [-0.22, 6.63, 32.0], [3.26, 7.84, 32.17], [-2.4, 2.67, 32.06], [1.66, 7.21, 31.37], [2.16, 5.36, 31.27], [-0.97, 3.7, 30.96], [-0.19, 0.82, 31.36], [-3.6, 7.51, 48.94], [-3.06, 5.59, 49.12], [-1.35, 11.53, 48.72], [-7.11, 6.18, 49.08], [-1.2, 5.68, 48.25], [-0.71, 3.84, 48.21], [-5.55, 7.23, 48.24], [-4.72, 4.66, 48.14], [-2.01, 8.2, 46.24], [-1.45, 6.09, 46.22], [-4.84, 5.03, 46.22], [-5.51, 6.78, 46.22], [-1.03, 10.95, 45.41], [-0.56, 9.1, 45.33], [-3.94, 7.81, 45.35], [-3.16, 5.21, 45.31], [-7.01, 6.47, 43.43], [-1.27, 11.33, 43.41], [-3.25, 5.59, 43.41], [-3.89, 7.35, 43.36], [-4.56, 4.55, 42.55], [1.04, 9.69, 42.48], [-2.33, 8.39, 42.49], [-1.56, 5.78, 42.46], [-5.43, 7.03, 40.57], [-4.83, 4.91, 40.56], [-1.67, 6.15, 40.55], [-2.32, 7.91, 40.5], [-2.98, 5.11, 39.69], [-2.51, 3.26, 39.63], [-7.34, 6.62, 39.63], [-1.43, 10.99, 39.6], [-3.85, 7.58, 37.71], [-3.25, 5.47, 37.7], [-1.54, 11.36, 37.7], [-7.32, 6.14, 37.64], [-1.4, 5.67, 36.84], [-0.93, 3.82, 36.77], [-5.76, 7.18, 36.77], [-4.99, 4.57, 36.75], [-2.28, 8.15, 34.88], [-1.67, 6.05, 34.86], [-5.06, 4.94, 34.85], [-5.69, 6.72, 34.79], [-1.23, 10.89, 34.0], [-0.83, 9.03, 33.99], [-4.14, 7.74, 33.89], [-3.38, 5.13, 33.88], [-7.09, 6.32, 31.96], [-1.37, 11.16, 31.98], [-3.42, 5.39, 31.94], [-4.02, 7.22, 31.88], [-4.57, 4.04, 31.08], [1.0, 9.18, 31.52], [-2.64, 8.59, 30.98], [-1.77, 5.56, 31.05]], "relaxed_positions_A": [[2.7, 6.18, 6.88], [2.33, 3.94, 8.05], [-2.65, 7.22, 8.01], [0.02, 2.69, 7.43], [-0.86, 6.19, 9.55], [-5.49, 6.79, 9.26], [-3.28, 10.59, 9.56], [-5.66, 9.51, 9.64], [0.09, 2.65, 11.68], [-2.19, 6.99, 11.71], [-6.93, 10.44, 11.7], [2.64, 6.07, 11.7], [-5.75, 9.58, 13.85], [-3.26, 10.47, 13.87], [-5.83, 6.98, 13.87], [-0.98, 6.13, 13.89], [2.68, 6.13, 16.01], [2.57, 3.49, 16.04], [-2.18, 6.98, 16.04], [0.08, 2.6, 16.06], [-1.0, 6.09, 18.18], [-5.83, 6.98, 18.2], [-3.26, 10.47, 18.2], [-5.72, 9.62, 18.23], [0.11, 2.64, 20.35], [-2.18, 6.98, 20.37], [2.57, 3.49, 20.37], [2.65, 6.09, 20.39], [-5.75, 9.58, 22.51], [-3.26, 10.47, 22.54], [-5.83, 6.98, 22.54], [-0.98, 6.13, 22.56], [2.64, 6.3, 24.77], [2.63, 3.71, 24.69], [-2.17, 7.08, 24.67], [0.23, 2.55, 24.59], [-0.86, 6.2, 26.76], [-6.13, 6.73, 26.37], [-3.18, 10.41, 26.77], [-5.56, 9.39, 26.57], [0.29, 2.66, 28.7], [4.16, 7.43, 29.01], [-6.47, 9.78, 28.95], [2.66, 5.38, 28.88], [-4.61, 6.18, 6.88], [-4.99, 3.94, 8.05], [4.67, 7.22, 8.01], [-2.16, 9.67, 7.43], [-8.17, 6.19, 9.55], [1.83, 6.79, 9.26], [-1.11, 3.61, 9.56], [1.66, 9.51, 9.64], [-2.08, 9.63, 11.68], [5.12, 6.99, 11.71], [0.38, 10.44, 11.7], [-4.67, 6.07, 11.7], [1.56, 9.58, 13.85], [-1.09, 3.49, 13.87], [1.48, 6.98, 13.87], [-8.29, 6.13, 13.89], [-4.63, 6.13, 16.01], [0.39, 10.47, 16.04], [5.14, 6.98, 16.04], [-2.09, 9.58, 16.06], [-3.18, 13.07, 18.18], [1.48, 6.98, 18.2], [-1.09, 3.49, 18.2], [-3.54, 2.64, 18.23], [-2.06, 9.62, 20.35], [0.0, 0.0, 20.37], [0.39, 10.47, 20.37], [-4.66, 6.09, 20.39], [1.56, 9.58, 22.51], [-1.09, 3.49, 22.54], [1.48, 6.98, 22.54], [-8.29, 6.13, 22.56], [-4.51, 5.96, 24.53], [0.63, 10.24, 24.93], [-4.32, 13.91, 24.74], [-1.93, 9.65, 24.62], [-3.38, 13.01, 27.01], [1.65, 7.17, 27.16], [-0.91, 3.63, 26.62], [-3.33, 2.81, 27.22], [-1.6, 9.31, 28.52], [-2.08, 6.17, 29.03], [-4.83, 4.13, 29.0], [-4.91, 6.68, 28.78], [-5.06, 12.16, 48.94], [-4.52, 10.24, 49.12], [1.54, 2.22, 48.72], [0.92, 3.85, 49.08], [-2.66, 10.33, 48.25], [-2.16, 8.49, 48.21], [2.48, 4.9, 48.24], [-6.18, 9.31, 48.14], [-3.47, 12.85, 46.24], [-2.91, 10.74, 46.22], [-6.3, 9.68, 46.22], [2.52, 4.45, 46.22], [-7.63, 8.62, 45.41], [-7.15, 6.77, 45.34], [-5.4, 12.46, 45.35], [-4.62, 9.86, 45.31], [1.02, 4.14, 43.43], [-7.87, 9.0, 43.41], [-4.7, 10.24, 43.41], [-5.35, 12.0, 43.36], [-6.02, 9.2, 42.55], [-5.55, 7.36, 42.48], [-3.79, 13.04, 42.49], [-3.02, 10.43, 42.46], [2.6, 4.7, 40.57], [-6.29, 9.56, 40.56], [-3.13, 10.8, 40.55], [-3.77, 12.56, 40.5], [-4.44, 9.76, 39.69], [-3.97, 7.91, 39.63], [0.69, 4.29, 39.63], [-8.03, 8.66, 39.61], [-5.31, 12.23, 37.72], [-4.71, 10.12, 37.7], [1.35, 2.05, 37.7], [0.71, 3.81, 37.65], [-2.86, 10.32, 36.84], [-2.39, 8.47, 36.77], [2.27, 4.85, 36.78], [-6.45, 9.22, 36.75], [-3.66, 12.8, 34.84], [-3.11, 10.68, 34.81], [-6.55, 9.6, 34.85], [2.3, 4.39, 34.8], [-7.78, 8.55, 33.91], [-7.33, 6.7, 33.88], [3.89, 5.44, 34.0], [-4.89, 9.78, 33.91], [0.82, 4.16, 31.99], [1.44, 1.96, 31.92], [-5.01, 10.24, 32.04], [-5.65, 12.02, 31.98], [-6.13, 9.1, 30.94], [-5.69, 7.28, 31.11], [-3.92, 12.84, 31.12], [-3.27, 10.48, 31.41], [-2.16, 2.86, 48.94], [3.52, 7.91, 49.12], [0.09, 6.88, 48.72], [-0.53, 8.5, 49.08], [0.24, 1.03, 48.25], [-3.61, 13.14, 48.21], [1.03, 9.56, 48.24], [1.86, 6.99, 48.14], [-0.57, 3.54, 46.24], [-0.01, 1.43, 46.22], [1.74, 7.36, 46.22], [1.07, 9.1, 46.22], [0.41, 6.3, 45.41], [0.89, 4.45, 45.34], [-2.49, 3.15, 45.35], [3.42, 7.54, 45.31], [-0.43, 8.79, 43.43], [0.17, 6.68, 43.41], [3.33, 7.91, 43.41], [-2.45, 2.69, 43.36], [2.02, 6.87, 42.55], [2.49, 5.03, 42.48], [-0.89, 3.73, 42.49], [-0.12, 1.12, 42.46], [1.15, 9.35, 40.57], [1.75, 7.23, 40.56], [-0.22, 1.49, 40.55], [-0.87, 3.25, 40.5], [3.6, 7.43, 39.69], [4.07, 5.59, 39.63], [-0.76, 8.95, 39.63], [0.01, 6.34, 39.61], [-2.41, 2.93, 37.72], [3.33, 7.79, 37.7], [-0.1, 6.7, 37.7], [-0.74, 8.46, 37.65], [0.04, 1.01, 36.84], [-3.84, 13.12, 36.77], [0.82, 9.5, 36.78], [1.59, 6.89, 36.75], [-0.75, 3.48, 34.88], [-0.14, 1.37, 34.83], [1.48, 7.27, 34.86], [0.85, 9.05, 34.77], [0.16, 6.25, 34.0], [0.65, 4.42, 33.93], [-2.63, 3.12, 34.01], [3.21, 7.45, 34.06], [-0.81, 8.69, 32.08], [-0.21, 6.63, 32.0], [3.26, 7.86, 32.18], [-2.4, 2.67, 32.06], [1.66, 7.22, 31.39], [2.16, 5.37, 31.27], [-0.98, 3.7, 30.96], [-0.19, 0.82, 31.4], [-3.61, 7.51, 48.94], [-3.07, 5.58, 49.12], [-1.36, 11.53, 48.72], [-7.11, 6.17, 49.08], [-1.21, 5.68, 48.25], [-0.71, 3.84, 48.21], [-5.56, 7.23, 48.24], [-4.73, 4.66, 48.14], [-2.02, 8.2, 46.24], [-1.46, 6.08, 46.22], [-4.85, 5.03, 46.22], [-5.52, 6.78, 46.22], [-1.04, 10.95, 45.41], [-0.57, 9.1, 45.34], [-3.94, 7.8, 45.35], [-3.17, 5.21, 45.31], [-7.02, 6.46, 43.43], [-1.28, 11.33, 43.41], [-3.25, 5.58, 43.41], [-3.9, 7.35, 43.36], [-4.57, 4.55, 42.55], [1.04, 9.68, 42.48], [-2.34, 8.39, 42.49], [-1.57, 5.78, 42.46], [-5.44, 7.02, 40.57], [-4.84, 4.91, 40.56], [-1.67, 6.14, 40.55], [-2.32, 7.9, 40.5], [-2.99, 5.11, 39.69], [-2.52, 3.26, 39.63], [-7.35, 6.62, 39.63], [-1.44, 10.99, 39.61], [-3.86, 7.58, 37.72], [-3.26, 5.47, 37.7], [-1.55, 11.35, 37.7], [-7.33, 6.14, 37.65], [-1.41, 5.66, 36.84], [-0.94, 3.82, 36.77], [-5.77, 7.18, 36.78], [-5.0, 4.57, 36.75], [-2.28, 8.14, 34.88], [-1.67, 6.05, 34.86], [-5.07, 4.94, 34.85], [-5.7, 6.71, 34.79], [-1.23, 10.89, 33.99], [-0.84, 9.04, 33.98], [-4.15, 7.74, 33.89], [-3.39, 5.13, 33.9], [-7.09, 6.32, 31.96], [-1.38, 11.17, 31.97], [-3.43, 5.39, 31.95], [-4.03, 7.22, 31.9], [-4.57, 4.04, 31.09], [0.99, 9.18, 31.52], [-2.65, 8.57, 30.99], [-1.77, 5.56, 31.09]], "largest_force_eV_per_A": 0.04}, "run_times": ["structure search with the learned potential PET-MAD and D3 (256 atoms): 582 s on 16 vCPUs (AMD EPYC).", "r²SCAN+rVV10 potentials and edges of a bulk crystal in our DFT code, 2 runs (8 atoms): 4 to 7 s each on 16 vCPUs (AMD EPYC).", "HSE06 band edges of a bulk crystal in our DFT code, 2 runs (8 atoms): 5 to 14 s each on 16 vCPUs (AMD EPYC).", "r²SCAN+rVV10 relaxation of a slab in our DFT code, 3 runs (88 to 256 atoms): 116 to 1,102 s each on 16 vCPUs (Intel Xeon).", "r²SCAN+rVV10 single point of a slab in our DFT code, 3 runs (88 to 256 atoms): 75 to 933 s each on 16 vCPUs (AMD EPYC, Intel Xeon)."]}